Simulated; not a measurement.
{"series": "Ordered monolayers: R–SO₃H → RSO₃* + H*; bare tetragonal SrTiO₃(001), SrO-ended; 4.95 molecules per nm²", "what_changes": "the tail", "about": "These values are gathered from the members' own records, and the series may have further members that aren't given here. A pair of members is compared in the methods that have both. The methods disagree on it if two put it in opposite orders, each by more than any stated margin, and it's otherwise too close to tell if one is within that margin. Signs are counted likewise. A percentage is null where the mean size is within the margin. Agreement between methods doesn't show that they're right.", "quantities": [{"quantity": "the energy of the equation, per molecule, in eV", "methods_and_checks": ["Plane-wave PAW DFT in VASP 6.6.1, at 0 K with no vibrations. rev-vdW-DF2 relaxed the structures, and r²SCAN+rVV10, optB88-vdW and BEEF-vdW are single points on those. This slab is thin: with four more planes, one layer's change of work function grew by 0.29 eV (12%), and the energy moved by at most 0.05 eV (4%). These calculations missed our marks against measured monolayers, as their changes of work function are off by 69 to 87%, mostly too negative, and their energies are unchecked. A second, harder search of 55 random layers found a packing over 0.1 eV lower for 3 of them, by up to 0.3 eV (16%). It moved their changes of work function, which depend strongly on the packing, by about 0.14 eV (12%) on average, and by up to 1.6 eV."], "members": [{"member": "R = butyl", "rev-vdW-DF2": -2.69, "r²SCAN+rVV10": -2.96, "optB88-vdW": -3.02, "BEEF-vdW": -2.39}, {"member": "R = phenyl", "note": "One of the face's Sr has moved by 0.9 Å under the layer, and the values include that change of the face.", "rev-vdW-DF2": -2.66, "r²SCAN+rVV10": -2.97, "optB88-vdW": -2.99, "BEEF-vdW": -2.24}, {"member": "R = octyl", "rev-vdW-DF2": -3.04, "r²SCAN+rVV10": -3.31, "optB88-vdW": -3.51, "BEEF-vdW": -2.66}, {"member": "R = dodecyl", "rev-vdW-DF2": -3.4, "r²SCAN+rVV10": -3.67, "optB88-vdW": -4.0, "BEEF-vdW": -2.95}, {"member": "R = octadecyl", "rev-vdW-DF2": -3.94, "r²SCAN+rVV10": -4.21, "optB88-vdW": -4.76, "BEEF-vdW": -3.35}], "agreement": {"margin": 0.1, "all methods": {"on_each_member's_sign": {"agree": 5, "disagree": 0}, "on_each_pair's_order": {"agree": 9, "disagree": 0, "too_close_to_tell": 1}}, "r²SCAN+rVV10 against rev-vdW-DF2": {"on_each_member's_sign": {"agree": 5, "disagree": 0}, "on_each_pair's_order": {"agree": 9, "disagree": 0, "too_close_to_tell": 1}, "mean_difference": -0.278, "mean_absolute_difference_as_percent_of_the_mean_size": 8.8, "mean_absolute_difference_in_changes_between_members_as_percent_of_their_mean_size": 2.4}, "optB88-vdW against rev-vdW-DF2": {"on_each_member's_sign": {"agree": 5, "disagree": 0}, "on_each_pair's_order": {"agree": 9, "disagree": 0, "too_close_to_tell": 1}, "mean_difference": -0.51, "mean_absolute_difference_as_percent_of_the_mean_size": 16.2, "mean_absolute_difference_in_changes_between_members_as_percent_of_their_mean_size": 38.2}, "BEEF-vdW against rev-vdW-DF2": {"on_each_member's_sign": {"agree": 5, "disagree": 0}, "on_each_pair's_order": {"agree": 9, "disagree": 0, "too_close_to_tell": 1}, "mean_difference": 0.428, "mean_absolute_difference_as_percent_of_the_mean_size": 13.6, "mean_absolute_difference_in_changes_between_members_as_percent_of_their_mean_size": 19.9}}}, {"quantity": "the change of work function, in eV", "methods_and_checks": ["Plane-wave PAW DFT in VASP 6.6.1, at 0 K with no vibrations. rev-vdW-DF2 relaxed the structures, and r²SCAN+rVV10, optB88-vdW and BEEF-vdW are single points on those. This slab is thin: with four more planes, one layer's change of work function grew by 0.29 eV (12%), and the energy moved by at most 0.05 eV (4%). These calculations missed our marks against measured monolayers, as their changes of work function are off by 69 to 87%, mostly too negative, and their energies are unchecked. A second, harder search of 55 random layers found a packing over 0.1 eV lower for 3 of them, by up to 0.3 eV (16%). It moved their changes of work function, which depend strongly on the packing, by about 0.14 eV (12%) on average, and by up to 1.6 eV."], "members": [{"member": "R = butyl", "rev-vdW-DF2": 1.94, "r²SCAN+rVV10": 2.15, "optB88-vdW": 1.97, "BEEF-vdW": 2.11}, {"member": "R = phenyl", "note": "One of the face's Sr has moved by 0.9 Å under the layer, and the values include that change of the face.", "rev-vdW-DF2": 1.26, "r²SCAN+rVV10": 1.44, "optB88-vdW": 1.28, "BEEF-vdW": 1.41}, {"member": "R = octyl", "rev-vdW-DF2": 1.95, "r²SCAN+rVV10": 2.16, "optB88-vdW": 1.98, "BEEF-vdW": 2.12}, {"member": "R = dodecyl", "rev-vdW-DF2": 1.99, "r²SCAN+rVV10": 2.21, "optB88-vdW": 2.02, "BEEF-vdW": 2.16}, {"member": "R = octadecyl", "rev-vdW-DF2": 1.95, "r²SCAN+rVV10": 2.16, "optB88-vdW": 1.98, "BEEF-vdW": 2.12}], "agreement": {"margin": 0.3, "all methods": {"on_each_member's_sign": {"agree": 5, "disagree": 0}, "on_each_pair's_order": {"agree": 4, "disagree": 0, "too_close_to_tell": 6}}, "r²SCAN+rVV10 against rev-vdW-DF2": {"on_each_member's_sign": {"agree": 5, "disagree": 0}, "on_each_pair's_order": {"agree": 4, "disagree": 0, "too_close_to_tell": 6}, "mean_difference": 0.206, "mean_absolute_difference_as_percent_of_the_mean_size": 11.3, "mean_absolute_difference_in_changes_between_members_as_percent_of_their_mean_size": null}, "optB88-vdW against rev-vdW-DF2": {"on_each_member's_sign": {"agree": 5, "disagree": 0}, "on_each_pair's_order": {"agree": 4, "disagree": 0, "too_close_to_tell": 6}, "mean_difference": 0.028, "mean_absolute_difference_as_percent_of_the_mean_size": 1.5, "mean_absolute_difference_in_changes_between_members_as_percent_of_their_mean_size": null}, "BEEF-vdW against rev-vdW-DF2": {"on_each_member's_sign": {"agree": 5, "disagree": 0}, "on_each_pair's_order": {"agree": 4, "disagree": 0, "too_close_to_tell": 6}, "mean_difference": 0.166, "mean_absolute_difference_as_percent_of_the_mean_size": 9.1, "mean_absolute_difference_in_changes_between_members_as_percent_of_their_mean_size": null}}}]}